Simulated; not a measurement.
{"material": "Fm-3m Be₂C(111) on R-3c PrAlO₃(10-11)", "family": "junctions of semiconductors and insulators", "design": {"substrate": "PrAlO3", "film": "Be2C", "fit": 1}, "method": "One abrupt interface between two stoichiometric slabs in vacuum, at 0 K, with the film strained to the substrate. Indices are on the axes of each space group's standard setting. Each crystal was relaxed beforehand in r²SCAN+rVV10 in VASP. The learned potential PET-MAD ranked its faces and endings, and with D3 chose the arrangement, and but for magnetic metals and some other magnets set the film's thinning and inner displacements and each slab's far face, which DFT holds as they are. r²SCAN+rVV10 in our DFT code (PAW, 480 eV, dipole correction) relaxed up to 6 Å on each side of the interface, and the same atoms of each slab alone, for up to three pairs of endings. The values are those of the pair with the highest work of separation less the cost of its two cuts, which is the potential's less what the bare slabs gain in DFT. Band edges are those of the unstrained bulk crystals in HSE06, plus any spin–orbit shift from r²SCAN in VASP, lined up by the atoms' potentials in each slab's middle, and followed to the interface along any field there.", "check_against_measurements": {"summary": "The valence offsets were compared with published measurements on 103 pairs, whatever face was measured, and the conduction offsets on 40, many of them derived from measured gaps. They were 0.91 and 0.93 eV off (root mean square). Half of the valence offsets were within 0.38 eV, but 19 missed by over 1 eV, and the worst by 3.9 eV. Sorted afterwards, those with a face that is said to be made neutral by a partly filled plane, or with a warning of a field, did no better than predicting no change, and those with a gap of over 6 eV were about 1.2 eV off. The work and the dipole are unchecked. About a fifth of the library was added after this comparison: most of its magnets, ordered alloys and semimetals, every crystal of over 24 atoms, and those with Pr, Nd or a noble gas.", "properties": {"valence offset": {"bar": "missed, with a mean error in a change of 0.92 eV, against a bar of 0.35 and 1.76 for predicting no change", "least_change_taken_as_resolved": "0.95 eV"}, "conduction offset": {"bar": "missed, with a mean error in a change of 0.70 eV, against a bar of 0.35 and 1.42 for predicting no change", "least_change_taken_as_resolved": "0.95 eV"}}}, "known_limit": "Our DFT code often warns that a k-mesh, which is shifted off Γ, lacks the crystal's symmetry. For 107 bulk crystals with that warning, the HSE06 gaps were within 0.1 eV of VASP's. Its effect on the slabs is untested.", "warnings": ["The 4f electrons of Pr are held in the core, as for a trivalent atom, by pslibrary's PAW files with an added f projector that was set by agreement with VASP.", "In real PrAlO₃, 4f levels can lie inside this gap, which may then be narrower by over 1 eV, with a higher valence edge, and neither code has them.", "Nothing tests how far the two crystals would react in time, or whether this interface could be grown. Other faces, endings or oxygen contents can give very different values."], "caution": "Some of these results are doubtful; see the notes after them.", "substrate": {"formula": "PrAlO3", "space_group": "R-3c", "lattice_lengths_A": [5.335, 5.335, 12.949], "face": "(10-11)", "cells_in_the_ending": 2, "outer_planes_before_relaxing": "PrO₃, Al₂ at 1.1 Å, Pr₂O₄ at 2.1 Å, O₂ at 2.4 Å", "on_the_relaxed_bare_face": "each element's outermost atom lies at a depth of 0.0 Å for O, 0.3 Å for Pr and 1.5 Å for Al", "hse06_gap_eV": 5.44, "r2scan_rvv10_gap_without_spin_orbit_coupling_eV": 4.48, "spin_orbit_coupling_included": true, "bare_ionisation_energy_eV": 7.28, "bare_electron_affinity_eV": 1.83}, "film": {"formula": "Be2C", "space_group": "Fm-3m", "lattice_lengths_A": [4.325, 4.325, 4.325], "face": "(111)", "cells_in_the_ending": 1, "outer_planes_before_relaxing": "Be, C at 0.6 Å, Be at 1.2 Å, Be at 2.5 Å", "on_the_relaxed_bare_face": "each element's outermost atom lies at a depth of 0.0 Å for Be and 0.5 Å for C", "note": "The lattice lengths are the unstrained crystal's, and the bare levels the strained film's.", "hse06_gap_eV": 1.91, "r2scan_rvv10_gap_without_spin_orbit_coupling_eV": 1.5, "spin_orbit_coupling_included": false, "bare_ionisation_energy_eV": 3.93, "bare_electron_affinity_eV": 2.02}, "fit": "6 cells of Be₂C(111) on 2 of PrAlO₃(10-11), with [1-21] along [1-210], in 48.9 Å² and 234 atoms; the film is strained by +0.7% and −0.1% in the plane and +0.1% along its normal", "values": {"valence_offset_eV": 4.6, "conduction_offset_eV": 1.07, "work_of_separation_J_per_m2": 1.3, "shortest_distance_across_A": 1.61, "interface_dipole_eV": 1.25, "alignment": "staggered (type II), with the lower conduction edge in PrAlO₃ and the higher valence edge in Be₂C"}, "standard_errors": {}, "definitions": {"valence_offset_eV": "The film's valence edge less the substrate's.", "conduction_offset_eV": "The film's conduction edge less the substrate's.", "work_of_separation_J_per_m2": "The energy to part the interface into two relaxed slabs, with the film still strained.", "shortest_distance_across_A": "The shortest distance between an atom of the substrate and one of the film.", "interface_dipole_eV": "How far joining raises the film's levels against the substrate's, from where a common vacuum level puts them."}, "search": ["the learned potential PET-MAD, with D3's dispersion, relaxed 32 placings, and has a work of separation of 1.53 J/m² for this one", "PrAlO₃(10-11) is made neutral by a partly filled outer plane, and ends, before relaxing and in 2 cells of its face, in PrO₃, Al₂ at 1.1 Å, Pr₂O₄ at 2.1 Å, O₂ at 2.4 Å", "Be₂C ends, before relaxing and in one cell of its face, in Be, C at 0.6 Å, Be at 1.2 Å, Be at 2.5 Å", "the potential has no spin, and was given La in place of Pr"], "other_endings": [], "bonding": "shortest distance across 1.61 Å (Be–O, the film's atom first); contacts within 1.17 times their covalent radii and 0.7 Å of both atoms' shortest: Be–O 6.1 per nm² at 1.61–1.68 Å, Be–Pr 4.1 per nm² at 2.57–2.90 Å, C–Pr 6.1 per nm² at 2.68–3.17 Å", "structure": {"cell_A": [[-2.684, 4.611, 0.0], [-7.921, -4.611, 0.0], [0.0, 0.0, 53.76]], "symbols": "Pr O O O Al Al O O Pr O Pr O O O Al Al O O Pr O Pr O O O Al Al O O Pr O Pr O O O Al Al O O Pr O Pr O O O Al Al O O Pr O Pr O O O Al Al O O Pr O Pr O O O Al Al O O Pr O Pr O O O Al Al O O Pr O Pr O O O Al Al O O O Pr Be C Be Be C Be Be C Be Be C Be Be C Be Be C Be Be C Be Be C Be Be C Be Be C Be Be C Be Be C Be Be C Be Be C Be Be C Be Be C Be Be C Be Be C Be Be C Be Be C Be Be C Be Be C Be Be C Be Be C Be Be C Be Be C Be Be C Be Be C Be Be C Be Be C Be Be C Be Be C Be Be C Be Be C Be Be C Be Be C Be Be C Be Be C Be Be C Be Be C Be Be C Be Be C Be Be C Be Be C Be Be C Be Be C Be Be C Be Be C Be", "substrate_atoms": 90, "positions_from_the_learned_potential_A": [[-2.87, -1.5, 7.04], [-4.06, 0.64, 7.24], [-3.17, 3.23, 7.38], [-4.78, -2.64, 6.79], [-7.98, 1.49, 8.34], [-2.92, 1.64, 8.25], [-2.57, -0.16, 9.1], [-7.95, -0.09, 9.07], [-2.78, 4.55, 9.22], [-6.61, 2.21, 9.25], [-5.34, -0.03, 9.27], [-1.4, 2.12, 9.2], [-4.04, 2.08, 9.59], [-6.6, -2.4, 9.28], [-2.7, -1.56, 10.4], [-8.02, -1.58, 10.2], [-4.11, -0.7, 11.28], [-9.4, -0.76, 11.27], [-8.06, 1.47, 11.47], [-1.46, -0.68, 11.48], [-2.67, 1.49, 11.46], [-6.76, -0.7, 11.4], [-5.48, 1.6, 11.63], [-7.99, -3.03, 11.54], [-2.73, 4.56, 12.52], [-5.37, -0.04, 12.53], [-5.35, -1.7, 13.45], [-2.73, 2.91, 13.45], [-5.38, 3.04, 13.63], [-9.23, 0.54, 13.63], [-8.0, -1.57, 13.63], [-3.93, 0.54, 13.63], [-6.58, 0.67, 13.81], [-1.28, 0.67, 13.81], [-8.02, 1.51, 14.72], [-2.72, 1.51, 14.72], [-6.77, -2.27, 15.62], [-4.15, 2.34, 15.62], [-2.73, 4.58, 15.8], [-4.12, -2.14, 15.8], [-5.35, -0.03, 15.8], [-1.5, 2.47, 15.8], [-8.0, 0.1, 15.98], [-2.7, 0.1, 15.98], [-5.37, 3.05, 16.89], [-7.99, -1.56, 16.89], [-7.97, -3.22, 17.8], [-5.35, 1.39, 17.8], [-8.0, 1.51, 17.98], [-3.93, 3.63, 17.98], [-2.7, 1.51, 17.98], [-6.55, -0.98, 17.98], [-9.2, -0.85, 18.16], [-3.9, -0.85, 18.16], [-2.72, 4.59, 19.07], [-5.33, -0.02, 19.07], [-1.47, 0.82, 19.98], [-6.77, 0.82, 19.98], [-5.35, 3.06, 20.15], [-6.74, -3.67, 20.15], [-7.97, -1.55, 20.15], [-4.12, 0.94, 20.15], [-2.7, 3.19, 20.33], [-5.32, -1.43, 20.33], [-5.32, -3.08, 21.25], [-2.69, 1.53, 21.24], [-2.69, -0.1, 22.2], [-7.97, -0.1, 22.16], [-0.05, -0.0, 22.31], [-6.6, 2.16, 22.41], [-5.32, 0.03, 22.25], [-1.3, 2.14, 22.37], [-3.95, 2.24, 22.54], [-6.57, -2.39, 22.53], [-2.64, -1.5, 23.53], [-7.97, -1.52, 23.39], [-4.06, -0.66, 24.39], [-9.35, -0.73, 24.32], [-5.3, -2.99, 24.56], [-1.38, -0.51, 24.49], [-2.68, 1.59, 24.52], [-6.76, -0.57, 24.46], [-5.35, 1.66, 24.82], [-7.98, -2.98, 24.79], [-10.5, -0.08, 25.54], [-5.35, 0.01, 25.37], [-5.58, -1.06, 26.69], [-2.69, 3.06, 26.55], [-9.02, 0.63, 26.6], [-7.93, -1.54, 26.73], [-5.83, 2.03, 46.97], [-2.27, -1.05, 46.5], [-6.7, 0.48, 45.88], [-2.27, -1.05, 44.63], [-4.06, 2.02, 43.99], [-5.82, 2.02, 43.38], [-4.06, 2.02, 42.14], [-5.82, 2.02, 41.52], [-2.27, -1.06, 40.89], [-5.82, 2.02, 39.64], [-2.27, -1.06, 39.02], [-4.05, 2.01, 38.39], [-2.27, -1.06, 37.14], [-4.06, 2.02, 36.52], [-5.82, 2.01, 35.89], [-4.06, 2.02, 34.64], [-5.82, 2.02, 34.02], [-2.27, -1.06, 33.39], [-5.83, 2.02, 32.15], [-2.25, -1.06, 31.55], [-4.08, 2.0, 30.92], [-2.15, -1.06, 29.59], [-4.04, 1.97, 29.04], [-5.81, 2.02, 28.59], [-8.47, 0.49, 46.97], [-4.91, -2.59, 46.5], [-9.34, -1.05, 45.88], [-4.91, -2.59, 44.63], [-6.7, 0.48, 43.99], [-8.46, 0.48, 43.38], [-6.7, 0.48, 42.14], [-8.46, 0.48, 41.52], [-4.91, -2.6, 40.89], [-8.46, 0.48, 39.64], [-4.91, -2.59, 39.02], [-6.7, 0.48, 38.39], [-4.91, -2.59, 37.14], [-6.7, 0.48, 36.52], [-8.46, 0.48, 35.89], [-6.7, 0.48, 34.64], [-8.46, 0.48, 34.02], [-4.91, -2.6, 33.39], [-8.46, 0.49, 32.14], [-4.91, -2.6, 31.54], [-6.7, 0.51, 30.89], [-4.94, -2.58, 29.62], [-6.7, 0.51, 28.96], [-8.64, 0.71, 28.2], [-5.81, -1.05, 46.97], [-4.93, 0.49, 46.5], [-6.68, -2.59, 45.88], [-4.93, 0.48, 44.63], [-4.04, -1.06, 43.99], [-5.8, -1.06, 43.38], [-4.04, -1.06, 42.14], [-5.8, -1.06, 41.52], [-4.93, 0.48, 40.89], [-5.8, -1.06, 39.64], [-4.93, 0.48, 39.02], [-4.03, -1.06, 38.39], [-4.93, 0.48, 37.14], [-4.03, -1.06, 36.52], [-5.8, -1.06, 35.89], [-4.04, -1.06, 34.64], [-5.8, -1.06, 34.02], [-4.93, 0.48, 33.39], [-5.8, -1.06, 32.13], [-4.93, 0.48, 31.54], [-3.99, -1.07, 30.89], [-4.92, 0.45, 29.65], [-3.97, -1.06, 29.08], [-5.58, -0.99, 28.26], [-3.19, 3.56, 46.97], [-7.55, -4.12, 46.5], [-4.06, 2.02, 45.88], [-7.55, -4.13, 44.63], [-9.34, -1.06, 43.99], [-3.18, 3.55, 43.38], [-9.34, -1.06, 42.14], [-3.18, 3.55, 41.52], [-7.55, -4.13, 40.89], [-3.18, 3.55, 39.64], [-7.55, -4.13, 39.02], [-9.34, -1.06, 38.39], [-7.55, -4.13, 37.14], [-9.34, -1.06, 36.52], [-3.18, 3.55, 35.89], [-9.34, -1.06, 34.64], [-3.18, 3.55, 34.02], [-7.55, -4.13, 33.39], [-3.18, 3.55, 32.15], [-7.55, -4.14, 31.55], [-9.3, -1.07, 30.91], [-7.56, -4.31, 29.61], [-9.31, -1.11, 29.06], [-3.02, 3.22, 28.09], [-8.45, -2.58, 46.97], [-7.57, -1.05, 46.5], [-1.4, 0.48, 45.88], [-7.57, -1.05, 44.63], [-6.68, -2.59, 43.99], [-8.44, -2.59, 43.38], [-6.68, -2.59, 42.14], [-8.44, -2.59, 41.52], [-7.57, -1.06, 40.89], [-8.44, -2.59, 39.64], [-7.57, -1.06, 39.02], [-6.67, -2.6, 38.39], [-7.57, -1.06, 37.14], [-6.67, -2.59, 36.52], [-8.44, -2.6, 35.89], [-6.68, -2.59, 34.64], [-8.44, -2.59, 34.02], [-7.57, -1.06, 33.39], [-8.44, -2.6, 32.16], [-7.56, -1.04, 31.55], [-6.7, -2.6, 30.88], [-7.51, -0.95, 29.59], [-6.71, -2.56, 29.06], [-8.46, -2.65, 29.0], [-3.17, 0.49, 46.97], [-2.29, 2.02, 46.5], [-4.04, -1.05, 45.88], [-2.29, 2.02, 44.63], [-1.4, 0.48, 43.99], [-3.16, 0.48, 43.38], [-1.39, 0.48, 42.14], [-3.16, 0.48, 41.52], [-2.29, 2.01, 40.89], [-3.16, 0.48, 39.64], [-2.29, 2.02, 39.02], [-1.39, 0.48, 38.39], [-2.29, 2.02, 37.14], [-1.39, 0.48, 36.52], [-3.16, 0.48, 35.89], [-1.39, 0.48, 34.64], [-3.16, 0.48, 34.02], [-2.29, 2.01, 33.39], [-3.16, 0.47, 32.15], [-2.29, 2.01, 31.56], [-1.39, 0.48, 30.9], [-2.37, 2.04, 29.71], [-1.4, 0.49, 29.02], [-3.13, 0.46, 28.59]], "relaxed_positions_A": [[-2.87, -1.5, 7.04], [-4.06, 0.64, 7.24], [-3.17, 3.23, 7.38], [-4.78, -2.64, 6.79], [-7.98, 1.49, 8.34], [-2.92, 1.64, 8.25], [-2.57, -0.16, 9.1], [-7.95, -0.09, 9.07], [-2.78, 4.55, 9.22], [-6.61, 2.21, 9.25], [-5.34, -0.03, 9.27], [-1.4, 2.12, 9.2], [-4.04, 2.08, 9.59], [-6.6, -2.4, 9.28], [-2.7, -1.56, 10.4], [-8.02, -1.58, 10.2], [-4.11, -0.7, 11.28], [-9.4, -0.76, 11.27], [-8.06, 1.47, 11.47], [-1.46, -0.68, 11.48], [-2.67, 1.49, 11.46], [-6.76, -0.7, 11.4], [-5.48, 1.6, 11.63], [-7.99, -3.03, 11.54], [-2.73, 4.56, 12.52], [-5.37, -0.04, 12.53], [-5.35, -1.7, 13.45], [-2.73, 2.91, 13.45], [-5.38, 3.04, 13.63], [-9.23, 0.54, 13.63], [-8.0, -1.57, 13.63], [-3.93, 0.54, 13.63], [-6.58, 0.67, 13.81], [-1.28, 0.67, 13.81], [-8.02, 1.51, 14.72], [-2.72, 1.51, 14.72], [-6.77, -2.27, 15.62], [-4.15, 2.34, 15.62], [-2.73, 4.58, 15.8], [-4.12, -2.14, 15.8], [-5.35, -0.03, 15.8], [-1.5, 2.47, 15.8], [-8.0, 0.1, 15.98], [-2.7, 0.1, 15.98], [-5.37, 3.05, 16.89], [-7.99, -1.56, 16.89], [-7.97, -3.22, 17.8], [-5.35, 1.39, 17.8], [-8.0, 1.51, 17.98], [-3.93, 3.63, 17.98], [-2.7, 1.51, 17.98], [-6.55, -0.98, 17.98], [-9.2, -0.85, 18.16], [-3.9, -0.85, 18.16], [-2.72, 4.59, 19.07], [-5.33, -0.02, 19.07], [-1.47, 0.82, 19.98], [-6.77, 0.82, 19.98], [-5.35, 3.06, 20.15], [-6.74, -3.67, 20.15], [-7.97, -1.55, 20.15], [-4.12, 0.94, 20.15], [-2.7, 3.19, 20.33], [-5.32, -1.43, 20.33], [-5.3, -3.09, 21.27], [-2.68, 1.52, 21.26], [-2.67, -0.15, 22.13], [-7.95, -0.16, 22.09], [-0.04, -0.0, 22.31], [-6.55, 2.11, 22.39], [-5.31, 0.02, 22.27], [-1.25, 2.1, 22.34], [-3.9, 2.21, 22.56], [-6.51, -2.41, 22.58], [-2.62, -1.5, 23.52], [-7.96, -1.52, 23.39], [-4.07, -0.63, 24.33], [-9.37, -0.71, 24.24], [-5.27, -2.94, 24.63], [-1.38, -0.47, 24.44], [-2.66, 1.6, 24.55], [-6.77, -0.49, 24.43], [-5.33, 1.69, 24.85], [-7.98, -2.94, 24.79], [-10.47, -0.06, 25.5], [-5.34, 0.03, 25.36], [-5.53, -1.15, 26.59], [-2.65, 3.06, 26.48], [-8.98, 0.62, 26.54], [-7.91, -1.53, 26.73], [-5.81, 2.0, 46.92], [-2.25, -1.08, 46.45], [-6.68, 0.45, 45.83], [-2.25, -1.08, 44.57], [-4.04, 1.99, 43.94], [-5.8, 1.99, 43.33], [-4.04, 1.99, 42.09], [-5.8, 1.99, 41.46], [-2.24, -1.09, 40.84], [-5.8, 1.99, 39.59], [-2.24, -1.09, 38.96], [-4.03, 1.98, 38.34], [-2.25, -1.09, 37.09], [-4.03, 1.99, 36.46], [-5.8, 1.98, 35.84], [-4.04, 1.99, 34.59], [-5.8, 1.99, 33.97], [-2.24, -1.09, 33.34], [-5.81, 1.99, 32.1], [-2.23, -1.09, 31.48], [-4.06, 1.97, 30.87], [-2.14, -1.1, 29.53], [-4.03, 1.93, 28.95], [-5.79, 1.99, 28.49], [-8.45, 0.46, 46.92], [-4.89, -2.62, 46.45], [-9.32, -1.08, 45.83], [-4.89, -2.62, 44.57], [-6.68, 0.45, 43.94], [-8.44, 0.45, 43.33], [-6.68, 0.45, 42.09], [-8.44, 0.45, 41.46], [-4.88, -2.63, 40.84], [-8.44, 0.45, 39.59], [-4.89, -2.63, 38.96], [-6.67, 0.45, 38.34], [-4.89, -2.62, 37.09], [-6.67, 0.45, 36.46], [-8.44, 0.45, 35.84], [-6.68, 0.45, 34.59], [-8.44, 0.45, 33.97], [-4.88, -2.63, 33.34], [-8.44, 0.45, 32.09], [-4.89, -2.62, 31.46], [-6.68, 0.48, 30.85], [-4.91, -2.6, 29.56], [-6.69, 0.49, 28.85], [-8.59, 0.69, 28.17], [-5.79, -1.08, 46.92], [-4.91, 0.46, 46.45], [-6.66, -2.62, 45.83], [-4.91, 0.45, 44.57], [-4.01, -1.09, 43.94], [-5.78, -1.09, 43.33], [-4.01, -1.09, 42.09], [-5.78, -1.09, 41.46], [-4.91, 0.45, 40.84], [-5.78, -1.09, 39.59], [-4.91, 0.45, 38.96], [-4.01, -1.09, 38.34], [-4.91, 0.45, 37.09], [-4.01, -1.09, 36.46], [-5.78, -1.09, 35.84], [-4.01, -1.09, 34.59], [-5.78, -1.09, 33.97], [-4.91, 0.45, 33.34], [-5.78, -1.09, 32.08], [-4.91, 0.45, 31.46], [-3.98, -1.1, 30.84], [-4.9, 0.42, 29.56], [-3.95, -1.09, 29.0], [-5.57, -1.05, 28.2], [-3.17, 3.53, 46.92], [-7.53, -4.15, 46.45], [-4.04, 1.99, 45.83], [-7.53, -4.16, 44.57], [-9.32, -1.09, 43.94], [-3.16, 3.52, 43.33], [-9.32, -1.09, 42.09], [-3.16, 3.52, 41.46], [-7.53, -4.16, 40.84], [-3.16, 3.52, 39.59], [-7.53, -4.16, 38.96], [-9.31, -1.09, 38.34], [-7.53, -4.16, 37.09], [-9.31, -1.09, 36.46], [-3.16, 3.52, 35.84], [-9.32, -1.09, 34.59], [-3.16, 3.52, 33.97], [-7.53, -4.16, 33.34], [-3.16, 3.52, 32.1], [-7.52, -4.18, 31.47], [-9.28, -1.11, 30.86], [-7.54, -4.35, 29.55], [-9.29, -1.15, 28.99], [-3.01, 3.23, 28.05], [-8.43, -2.61, 46.92], [-7.55, -1.08, 46.45], [-1.38, 0.45, 45.83], [-7.55, -1.08, 44.57], [-6.66, -2.62, 43.94], [-8.42, -2.62, 43.33], [-6.65, -2.62, 42.09], [-8.42, -2.63, 41.46], [-7.55, -1.09, 40.84], [-8.42, -2.62, 39.59], [-7.55, -1.09, 38.96], [-6.65, -2.63, 38.34], [-7.55, -1.09, 37.09], [-6.65, -2.63, 36.46], [-8.42, -2.63, 35.84], [-6.65, -2.62, 34.59], [-8.42, -2.63, 33.97], [-7.55, -1.09, 33.34], [-8.41, -2.63, 32.1], [-7.54, -1.07, 31.48], [-6.68, -2.62, 30.82], [-7.49, -0.98, 29.54], [-6.69, -2.57, 28.98], [-8.44, -2.69, 28.96], [-3.15, 0.46, 46.92], [-2.27, 1.99, 46.45], [-4.02, -1.08, 45.83], [-2.27, 1.99, 44.57], [-1.37, 0.45, 43.94], [-3.14, 0.45, 43.33], [-1.37, 0.45, 42.09], [-3.14, 0.45, 41.46], [-2.27, 1.98, 40.84], [-3.14, 0.45, 39.59], [-2.27, 1.99, 38.96], [-1.37, 0.45, 38.34], [-2.27, 1.99, 37.09], [-1.37, 0.45, 36.46], [-3.14, 0.45, 35.84], [-1.37, 0.45, 34.59], [-3.14, 0.45, 33.97], [-2.27, 1.98, 33.34], [-3.14, 0.44, 32.1], [-2.27, 1.97, 31.49], [-1.37, 0.44, 30.87], [-2.37, 2.01, 29.63], [-1.37, 0.44, 28.96], [-3.11, 0.42, 28.52]], "largest_force_eV_per_A": 0.076}, "notes_on_the_results": {"warnings": ["PrAlO₃'s bare levels, and so the dipole, are those of its partly filled plane, and may be far from a real surface's. So may the line-up, where the crystals hardly bond.", "Alone, the slab of PrAlO₃ has rearranged, moving an atom of O by 1.4 Å. Its bare levels are that slab's, and the work is measured against it."]}, "run_times": ["structure search with the learned potential PET-MAD and D3 (234 atoms): 681 s on 16 vCPUs (AMD EPYC).", "r²SCAN+rVV10 potentials and edges of a bulk crystal in our DFT code, 2 runs (3 to 10 atoms): 4 to 10 s each on 16 vCPUs (AMD EPYC).", "HSE06 band edges of a bulk crystal in our DFT code (10 atoms): 59 s on 16 vCPUs (AMD EPYC).", "HSE06 band edges of a bulk crystal in our DFT code (3 atoms): 5 s on 16 vCPUs (AMD EPYC).", "r²SCAN+rVV10 relaxation of a slab in our DFT code, 3 runs (90 to 234 atoms): 98 to 535 s each on 16 vCPUs (AMD EPYC).", "r²SCAN+rVV10 single point of a slab in our DFT code, 3 runs (90 to 234 atoms): 28 to 115 s each on 16 vCPUs (AMD EPYC)."]}